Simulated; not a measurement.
{"property": "nucleation of a metal on a surface: a small cluster, flat against heaped", "metal": "Rh", "atoms": 6, "substrate": "Rh(111)", "series": ["Rh clusters on Rh(111), by the number of atoms", "Clusters of 6 atoms on Rh(111), by the metal", "Clusters of 6 Rh atoms, by the substrate"], "slab": "The slab was cut from the bulk crystal, and its lowest 32 atoms are held. Its cell has 64 atoms.", "method": "Plane-wave PAW DFT, with a dipole correction, a 3×3 k-mesh and 0.15 eV of Gaussian smearing, from which the energies are extrapolated to none. PBEsol (cutoff 420 eV) chose the structures. r²SCAN+rVV10 (450 eV) and RPBE (420 eV) relaxed those again wherever they give a value, with no wider search. Each of these has its own lattice constant. In the DFT code each final energy had a search for lower electronic states with collinear spins, which doesn't try every magnetic order. There is no spin–orbit, zero-point or thermal term, and no vibrations were calculated. The free atom is in each method's lowest state, which needn't be the real atom's.", "search": "The learned potentials PET-MAD-S v1.6.0 and PET-OMat-S v1.0.0 (with D3) relaxed 200 random, grown and altered starts, and any that split or came within 4.3 Å of its periodic image was dropped. PBEsol at 420 eV on a 2×2 k-mesh shifted off Γ began to relax 21 of their low structures, and went on with 6, of which 3 had the full settings. A potential also chose some of the relaxations' steps, but every structure here ends on DFT's own forces (at most 0.06 eV/Å, or 0.08 in the other relaxed methods).", "definitions": "A cluster is heaped if an atom sits on top of others, or stands over 1.2 Å above one and clearly further from the slab, so an upright one counts. Any other is called flat, and can be tilted, puckered or even three-dimensional. Either may be a saddle. One under which a bond of the slab has parted counts apart, as reacted. Reactions, alloying and defects weren't searched for. But for their difference, the energies are of the lower of flat and heaped, and a positive binding is a gain.", "known_errors": "This method missed our own marks against measurements. In r²SCAN+rVV10, dimers' binding on metals had a median error of 47% (0.09 eV; always guessing the measured median gives 34%), too strong in 6 of 14, with the right sign in 10 of 11 changes over 0.1 eV. Lone atoms' binding, nearly all on metals, had a median error of 26% (0.53 eV; always guessing the measured median gives 15%), too strong in 21 of 26, with the right sign in 48 of 62 changes over 0.1 eV. Whether the flat cluster of six is the lower gave the observed wetting in 50 of 59 pairs, and wrongly said 'wets' in 9 and 'does not wet' in 0, while guessing that metals alone are wetted gets 50. No nitride, silica or passivated face was among these. A search of twice the effort from another seed, on 25 random pairs of this sort, ended over 0.1 eV lower for 8 of 129 structures and as much higher for 1 (by at most 1.2 eV, or 11% of that one's binding against free atoms). It found 6 forms that the first hadn't, and missed 3. With a denser mesh (and a metal one layer thicker) or a wider sheet, the binding per atom of 12 clusters of four against free atoms moved by at most 0.09 eV (2%). Heaped less flat moved by at most 0.11 eV (10% of its mean size), but for one case whose new search missed the lowest heap, by 2.0 eV.", "doubts": ["Some of these results are doubtful; see the notes after them."], "energies_eV": {"heaped less flat, for the whole cluster (positive if flat is lower)": {"PBEsol": 1.16, "r²SCAN+rVV10": 1.04, "RPBE": 0.96}, "binding per atom, against lone adatoms": {"PBEsol": 0.89, "r²SCAN+rVV10": 0.83, "RPBE": 0.7}, "binding of the last atom, against a lone adatom": {"PBEsol": 1.38, "r²SCAN+rVV10": 1.21, "RPBE": 1.1}, "energy per atom over the bulk metal": {"PBEsol": 0.83, "r²SCAN+rVV10": 0.79, "RPBE": 0.65}, "binding per atom, against free atoms": {"PBEsol": 5.84, "r²SCAN+rVV10": 5.0, "RPBE": 4.34}, "binding against two clusters, of 4 and 2 atoms": {"PBEsol": 1.95, "r²SCAN+rVV10": 1.69, "RPBE": 1.51}, "binding against two clusters, of 3 and 3 atoms": {"PBEsol": 1.97, "r²SCAN+rVV10": 1.52, "RPBE": 1.42}}, "agreement_on_the_sign": {"heaped less flat, for the whole cluster (positive if flat is lower)": "all 3 methods agree", "binding per atom, against lone adatoms": "all 3 methods agree"}, "changes_of_form": ["The methods' values for the flat cluster are of unlike magnetic states, whose atoms' moments sum to 0.0 μB in PBEsol, 6.2 μB in r²SCAN+rVV10 and 1.9 μB in RPBE."], "structures_in_PBEsol": {"surface_cell_ang": [[10.69, 0.0], [5.35, 9.26]], "flat": {"shape": "planar", "raised_atoms": 0, "distances_between_neighbours_ang": [2.54, 2.54, 2.54, 2.54, 2.54, 2.54, 2.62, 2.62, 2.62], "each_atom's_nearest_in_the_slab_ang": ["Rh 2.58, Rh 2.58, Rh 2.59", "Rh 2.53, Rh 2.53, Rh 2.65", "Rh 2.58, Rh 2.59, Rh 2.59", "Rh 2.58, Rh 2.58, Rh 2.58", "Rh 2.53, Rh 2.53, Rh 2.64", "Rh 2.53, Rh 2.53, Rh 2.64"], "heights_over_the_clean_slab's_highest_atom_but_H_ang": [2.08, 2.08, 2.08, 2.08, 2.08, 2.08], "largest_move_of_a_slab_atom_but_H_ang": 0.07, "bader_charge_e": -0.09, "atoms'_Hirshfeld_moments_muB": [0.0, 0.0, 0.0, 0.0, 0.0, 0.0], "moment_of_the_cell_muB": 0.0, "work_function_eV": 4.59, "binding_within_the_cluster_lifted_off_and_frozen_eV": 18.45, "binding_of_that_frozen_cluster_to_the_slab_eV": 16.6, "distance_to_its_periodic_image_ang": 5.6, "atoms_from_its_middle_ang": ["Rh 0.00 -1.52 0.00", "Rh -2.54 -1.47 0.00", "Rh -1.31 0.76 0.00", "Rh 1.31 0.76 0.00", "Rh 2.54 -1.47 0.00", "Rh 0.00 2.93 0.00"], "nearest_slab_atoms_ang": ["Rh 2.73 0.02 -2.04", "Rh 1.38 2.35 -2.04", "Rh -2.73 0.02 -2.04", "Rh -1.35 -2.37 -2.04", "Rh -1.38 2.35 -2.04", "Rh 1.34 -2.37 -2.04", "Rh 0.00 0.00 -2.09", "Rh 0.00 4.63 -2.02", "Rh 4.01 -2.32 -2.02", "Rh -4.01 -2.32 -2.03"]}, "heaped": {"shape": "three-dimensional", "raised_atoms": 1, "distances_between_neighbours_ang": [2.48, 2.5, 2.5, 2.52, 2.52, 2.57, 2.62, 2.62, 2.64, 2.65], "each_atom's_nearest_in_the_slab_ang": ["Rh 2.54, Rh 2.54, Rh 2.56", "Rh 2.46, Rh 2.64, Rh 2.79", "Rh 2.50, Rh 2.50, Rh 2.56", "Rh 2.53, Rh 2.54, Rh 2.56", "Rh 2.46, Rh 2.64, Rh 2.80", "Rh 3.52"], "heights_over_the_clean_slab's_highest_atom_but_H_ang": [2.04, 2.12, 1.94, 2.04, 2.12, 3.38], "largest_move_of_a_slab_atom_but_H_ang": 0.09, "bader_charge_e": 0.05, "atoms'_Hirshfeld_moments_muB": [0.3, 0.1, 0.2, 0.3, 0.1, 0.5], "moment_of_the_cell_muB": 1.7, "work_function_eV": 4.68, "binding_within_the_cluster_lifted_off_and_frozen_eV": 19.83, "binding_of_that_frozen_cluster_to_the_slab_eV": 14.06, "distance_to_its_periodic_image_ang": 6.2, "atoms_from_its_middle_ang": ["Rh 0.81 -1.95 -0.23", "Rh -1.69 -1.60 -0.16", "Rh -1.75 1.01 -0.33", "Rh 2.10 0.28 -0.23", "Rh 0.54 2.26 -0.16", "Rh 0.00 0.00 1.11"], "nearest_slab_atoms_ang": ["Rh -0.54 1.88 -2.34", "Rh -1.90 -0.48 -2.34", "Rh 3.50 -0.47 -2.21", "Rh 2.15 -2.80 -2.21", "Rh 0.80 -0.46 -2.29", "Rh 2.15 1.89 -2.22", "Rh -0.56 -2.81 -2.22", "Rh -3.26 1.88 -2.21", "Rh -3.21 -2.78 -2.18", "Rh 0.80 4.17 -2.18"]}}, "lone_adatom": {"binding_against_the_free_atom_eV": {"PBEsol": 4.95, "r²SCAN+rVV10": 4.17, "RPBE": 3.64}, "in_PBEsol": {"each_atom's_nearest_in_the_slab_ang": ["Rh 2.44, Rh 2.44, Rh 2.45"], "heights_over_the_clean_slab's_highest_atom_but_H_ang": [1.86], "largest_move_of_a_slab_atom_but_H_ang": 0.09, "bader_charge_e": 0.02, "atoms'_Hirshfeld_moments_muB": [0.0], "moment_of_the_cell_muB": 0.0, "work_function_eV": 4.86}}, "free_atom's_unpaired_electrons": {"PBEsol": 3.0, "r²SCAN+rVV10": 3.0, "RPBE": 3.0}, "bulk_metal_cohesive_energy_eV": {"PBEsol": 6.68, "r²SCAN+rVV10": 5.79, "RPBE": 4.99}, "clean_slab_in_PBEsol": {"work_function_eV": 5.29}, "other_runs": "Those of the lone adatom, the clean slab and the other references are in this pair's record of two atoms, and each smaller cluster's in its own.", "notes_on_the_results": {"doubts": ["The program questioned the state or energy of the flat cluster of 5 in r²SCAN+rVV10 (lower_energy_magnetic_state), the flat cluster in r²SCAN+rVV10 (lower_energy_magnetic_state) and the heaped cluster in RPBE (unconfirmed_state).", "The clean slab is magnetic in r²SCAN+rVV10, which may be an artefact, and the energies there include whatever of that magnetism the metal quenches."]}, "run_times": ["search for a cluster's structures on the learned potential PET-MAD-S v1.6.0 (70 atoms): 330 s on 8 vCPUs (AMD EPYC).", "search for a cluster's structures on the learned potential PET-OMat-S v1.0.0 (70 atoms): 165 s on 8 vCPUs (AMD EPYC).", "PBEsol points of a first look at a cluster (first steps chosen on PET-MAD-S v1.6.0, corrected to them), in the DFT code, 11 runs (70 atoms): 153 to 230 s each on 8 vCPUs (AMD EPYC).", "PBEsol points of a first look at a cluster (first steps chosen on PET-OMat-S v1.0.0, corrected to them), in the DFT code, 10 runs (70 atoms): 122 to 206 s each on 8 vCPUs (AMD EPYC).", "PBEsol points that relax a cluster (first steps chosen on PET-MAD-S v1.6.0, corrected to them), in the DFT code (70 atoms): 117 s on 8 vCPUs (Intel Xeon).", "PBEsol points that relax a cluster (first steps chosen on PET-OMat-S v1.0.0, corrected to them), in the DFT code (70 atoms): 49 s on 8 vCPUs (AMD EPYC).", "PBEsol points that relax a cluster, with the search for lower states (first steps chosen on PET-OMat-S v1.0.0, corrected to them), in the DFT code (70 atoms): 234 s on 16 vCPUs (AMD EPYC).", "PBEsol points that relax a cluster, with the search for lower states (first steps chosen on PET-MAD-S v1.6.0, corrected to them), in the DFT code, 2 runs (70 atoms): 337 to 1,251 s each on 16 vCPUs (AMD EPYC, Intel Xeon).", "r²SCAN+rVV10 points that relax a cluster, with the search for lower states (first steps chosen on PET-OMat-S v1.0.0, corrected to them), in the DFT code (70 atoms): 1,547 s on 16 vCPUs (Intel Xeon).", "RPBE points that relax a cluster, with the search for lower states (first steps chosen on PET-OMat-S v1.0.0, corrected to them), in the DFT code (70 atoms): 556 s on 16 vCPUs (AMD EPYC).", "PBEsol single points of a cluster lifted off its slab, with the search for lower states, in the DFT code, 2 runs (6 atoms): 52 to 71 s each on 8 vCPUs (AMD EPYC).", "r²SCAN+rVV10 points that relax a cluster, with the search for lower states (first steps chosen on PET-MAD-S v1.6.0, corrected to them), in the DFT code (70 atoms): 699 s on 16 vCPUs (AMD EPYC).", "RPBE points that relax a cluster, with the search for lower states (first steps chosen on PET-MAD-S v1.6.0, corrected to them), in the DFT code (70 atoms): 927 s on 16 vCPUs (AMD EPYC)."]}